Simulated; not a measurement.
{"formula": "BaTcH9", "space_group": "P6_3/mmc", "property": "orbital make-up of the electronic states", "method": {"name": "r²SCAN, with Löwdin's projections of the states", "program": "our DFT code", "known_error": "In our tests on 61 crystals, our DFT code and VASP agreed within 0.05 eV on a centre and 1 point on a share nine times in ten, but another choice of orbitals often changes a share by 10 to 60% of itself, and typically moves a centre by 0.1 eV, or by 0.3 for an early metal's d and 0.7 for a metal's p."}, "notes": ["Our DFT code projects the states on free atoms' orbitals, made orthogonal by Löwdin's method, and our own script averages over energy, so counts and shares are approximate.", "A shell's centre is the mean energy of the middle 80% of its filled states, over all its element's atoms, and its marks are the means around their 10% and 90% points. Its count includes its share of the bonds, so a formally empty shell has one too.", "Energies are from the valence-band top, and states are counted down to −12 eV, or −17 for Ba 5p. A shell may have gaps between its marks, so its centre is a mean and needn't be a level. Weight in a distant band can pull a mark far out, and the centre too.", "The shares of the highest filled and the lowest empty state are means over any states that are degenerate with them. Those within 0.3 eV can differ, since a flatter band nearby can outweigh that state.", "The rest of the states lies in shells that aren't named, such as most elements' outer s, or in no orbital, as between the atoms. Most metals' empty p shells aren't projected on, so their neighbours' counts and shares take in part of that weight.", "The empty d shell of Ba is projected on for the shares, and not for the counts.", "The d shell of Ba is wide enough to take in part of the neighbours' states, so its weight in the filled states can be too high.", "These states are calculated without spin–orbit coupling, which would split Ba 5p.", "The remaining notes are on the crystal's structure and ground state.", "The gap in r²SCAN is typically 20 to 30% too narrow, by our tests."], "values": {"filled_shells": {"Ba 5p": {"electrons_per_atom": 6.0, "centre_eV": -10.98, "lower_mark_eV": -11.1, "upper_mark_eV": -10.4}, "Tc 4d": {"electrons_per_atom": 6.1, "centre_eV": -1.82, "lower_mark_eV": -2.5, "upper_mark_eV": -0.7}, "H 1s": {"electrons_per_atom": 1.2, "centre_eV": -1.77, "lower_mark_eV": -4.4, "upper_mark_eV": -0.5}}, "shares_within_0.3_eV_of_the_valence_band_top_percent": {"H 1s": 82, "Tc 4d": 11, "Ba 5d": 4, "the rest": 3}, "shares_within_0.3_eV_of_the_conduction_band_bottom_percent": {"Tc 4d": 42, "Ba 5d": 42, "H 1s": 14, "the rest": 2}, "shares_of_the_highest_filled_state_percent": {"H 1s": 90, "Tc 4d": 6, "the rest": 4}, "shares_of_the_lowest_empty_state_percent": {"Tc 4d": 47, "Ba 5d": 39, "H 1s": 12, "the rest": 2}}, "structure": {"cell": {"a": 5.207, "c": 9.653}, "sites": [["Ba", "2a", 0, 0, 0], ["Tc", "2c", "1/3", "2/3", 0.25], ["H", "6h", 0.1515, 0.303, 0.25], ["H", "12k", 0.466, 0.932, 0.1276]], "relaxed_in": "r²SCAN", "starting_structure": "a guess, made by putting other elements into another crystal's structure, and relaxing or resizing it with learned potentials"}, "ground_state": {"method": "r²SCAN", "program": "our DFT code", "energy_above_hull_meV_per_atom": 0, "magnetic_order": "none"}, "notes_on_the_results": {"notes": ["The highest energy at which Ba 5p holds most of the states is −10.86 eV, and the next band begins 5.00 eV above that."]}, "run_times": {"this_property": ["Our DFT code, r²SCAN single point with density of states, 2 runs (22 atoms, 108 k-points, 864-point k-mesh for the density of states): 6 to 11 s each on 16 vCPUs.", "Of these, the runs added for the analysis of the shells (methods run: r²SCAN) used 2.9 vCPU-minutes.", "Of these, the runs added for the analysis of the band edges (methods run: r²SCAN) used 96 vCPU-seconds.", "A calculation may also rest on runs that weren't added for it."]}}